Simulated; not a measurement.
{"material": "Fddd Sc₂S₃(001) on Fm-3m K₂Pt(110)", "family": "junctions of semiconductors and insulators", "design": {"substrate": "K2Pt", "film": "Sc2S3", "fit": 1}, "method": "One abrupt interface between two stoichiometric slabs in vacuum, at 0 K, with the film strained to the substrate. Indices are on the axes of each space group's standard setting. Each crystal was relaxed beforehand in r²SCAN+rVV10 in VASP. The learned potential PET-MAD ranked its faces and endings, and with D3 chose the arrangement, and but for magnetic metals and some other magnets set the film's thinning and inner displacements and each slab's far face, which DFT holds as they are. r²SCAN+rVV10 in our DFT code (PAW, 480 eV, dipole correction) relaxed up to 6 Å on each side of the interface, and the same atoms of each slab alone, for up to three pairs of endings. The values are those of the pair with the highest work of separation less the cost of its two cuts, which is the potential's less what the bare slabs gain in DFT. Band edges are those of the unstrained bulk crystals in HSE06, plus any spin–orbit shift from r²SCAN in VASP, lined up by the atoms' potentials in each slab's middle, and followed to the interface along any field there.", "check_against_measurements": {"summary": "The valence offsets were compared with published measurements on 103 pairs, whatever face was measured, and the conduction offsets on 40, many of them derived from measured gaps. They were 0.91 and 0.93 eV off (root mean square). Half of the valence offsets were within 0.38 eV, but 19 missed by over 1 eV, and the worst by 3.9 eV. Sorted afterwards, those with a face that is said to be made neutral by a partly filled plane, or with a warning of a field, did no better than predicting no change, and those with a gap of over 6 eV were about 1.2 eV off. The work and the dipole are unchecked. About a fifth of the library was added after this comparison: most of its magnets, ordered alloys and semimetals, every crystal of over 24 atoms, and those with Pr, Nd or a noble gas.", "properties": {"valence offset": {"bar": "missed, with a mean error in a change of 0.92 eV, against a bar of 0.35 and 1.76 for predicting no change", "least_change_taken_as_resolved": "0.95 eV"}, "conduction offset": {"bar": "missed, with a mean error in a change of 0.70 eV, against a bar of 0.35 and 1.42 for predicting no change", "least_change_taken_as_resolved": "0.95 eV"}}}, "known_limit": "Our DFT code often warns that a k-mesh, which is shifted off Γ, lacks the crystal's symmetry. For 107 bulk crystals with that warning, the HSE06 gaps were within 0.1 eV of VASP's. Its effect on the slabs is untested.", "warnings": ["Nothing tests how far the two crystals would react in time, or whether this interface could be grown. Other faces, endings or oxygen contents can give very different values."], "caution": "Some of these results are doubtful; see the notes after them.", "substrate": {"formula": "K2Pt", "space_group": "Fm-3m", "lattice_lengths_A": [7.495, 7.495, 7.495], "face": "(110)", "cells_in_the_ending": 1, "outer_planes_before_relaxing": "K₂Pt, K₂Pt at 2.6 Å", "on_the_relaxed_bare_face": "each element's outermost atom lies at a depth of 0.0 Å for K and 0.2 Å for Pt", "hse06_gap_eV": 1.82, "r2scan_rvv10_gap_without_spin_orbit_coupling_eV": 1.55, "spin_orbit_coupling_included": true, "bare_ionisation_energy_eV": 3.59, "bare_electron_affinity_eV": 1.77}, "film": {"formula": "Sc2S3", "space_group": "Fddd", "lattice_lengths_A": [7.385, 10.382, 22.053], "face": "(001)", "cells_in_the_ending": 1, "outer_planes_before_relaxing": "ScS₂, Sc₂S₂ at 1.8 Å", "on_the_relaxed_bare_face": "each element's outermost atom lies at a depth of 0.0 Å for S and 0.3 Å for Sc", "note": "The lattice lengths are the unstrained crystal's, and the bare levels the strained film's.", "hse06_gap_eV": 1.93, "r2scan_rvv10_gap_without_spin_orbit_coupling_eV": 1.31, "spin_orbit_coupling_included": false, "bare_ionisation_energy_eV": 6.07, "bare_electron_affinity_eV": 4.14}, "fit": "2 cells of Sc₂S₃(001) on 2 of K₂Pt(110), with [100] along [001], in 79.4 Å² and 134 atoms; the film is strained by +2.1% and +1.5% in the plane and −0.7% along its normal", "values": {"valence_offset_eV": -0.16, "conduction_offset_eV": -0.05, "work_of_separation_J_per_m2": 1.17, "shortest_distance_across_A": 2.51, "interface_dipole_eV": 2.32, "alignment": "between types I and II, as the two conduction edges are nearly level"}, "standard_errors": {}, "definitions": {"valence_offset_eV": "The film's valence edge less the substrate's.", "conduction_offset_eV": "The film's conduction edge less the substrate's.", "work_of_separation_J_per_m2": "The energy to part the interface into two relaxed slabs, with the film still strained.", "shortest_distance_across_A": "The shortest distance between an atom of the substrate and one of the film.", "interface_dipole_eV": "How far joining raises the film's levels against the substrate's, from where a common vacuum level puts them."}, "search": ["the learned potential PET-MAD, with D3's dispersion, relaxed 32 placings, and has a work of separation of 1.21 J/m² for this one", "K₂Pt ends, before relaxing and in one cell of its face, in K₂Pt, K₂Pt at 2.6 Å", "Sc₂S₃ ends, before relaxing and in one cell of its face, in ScS₂, Sc₂S₂ at 1.8 Å"], "other_endings": [], "bonding": "shortest distance across 2.51 Å (Sc–Pt, the film's atom first); contacts within 1.17 times their covalent radii and 0.7 Å of both atoms' shortest: Sc–Pt 2.5 per nm² at 2.51–2.55 Å, S–K 10.1 per nm² at 3.00–3.08 Å", "structure": {"cell_A": [[0.0, 7.495, 0.0], [-10.6, 0.0, 0.0], [0.0, 0.0, 57.6]], "symbols": "K K Pt K K Pt K K Pt K K Pt K K Pt K K Pt K K Pt K K Pt K K Pt K K Pt K K Pt K K Pt K K Pt K K Pt K K Pt K K Pt K K Pt K K Pt Sc S S Sc S S Sc S S Sc Sc S S Sc S S Sc S S Sc Sc S S Sc S S Sc S S Sc Sc S S Sc S S Sc S S Sc Sc S S Sc S S Sc S S Sc Sc S S Sc S S Sc S S Sc Sc S S Sc S S Sc S S Sc Sc S S Sc S S Sc S S Sc", "substrate_atoms": 54, "positions_from_the_learned_potential_A": [[-2.65, 1.77, 6.96], [-2.65, 5.72, 6.97], [-5.31, 7.49, 7.12], [-5.3, 5.61, 9.65], [-5.3, 1.88, 9.64], [-2.66, 3.75, 9.54], [-2.65, 1.87, 12.25], [-2.65, 5.62, 12.25], [-5.3, 0.0, 12.25], [-5.3, 5.62, 14.9], [-5.3, 1.87, 14.9], [-2.65, 3.75, 14.9], [-2.65, 1.87, 17.55], [-2.65, 5.62, 17.55], [-5.3, 0.0, 17.55], [-5.3, 5.62, 20.2], [-5.3, 1.87, 20.2], [-2.65, 3.75, 20.2], [-2.65, 1.87, 22.85], [-2.65, 5.62, 22.85], [-5.3, 0.0, 22.85], [-5.3, 5.49, 25.42], [-5.3, 1.98, 25.44], [-2.64, 3.74, 25.44], [-2.62, 1.92, 28.3], [-2.6, 5.52, 28.31], [-5.31, 3.74, 28.14], [-7.95, 1.77, 6.96], [-7.95, 5.72, 6.97], [-0.01, 7.49, 7.12], [-10.6, 5.61, 9.65], [-0.0, 1.88, 9.64], [-7.96, 3.75, 9.54], [-7.95, 1.87, 12.25], [-7.95, 5.62, 12.25], [0.0, 0.0, 12.25], [0.0, 5.62, 14.9], [0.0, 1.87, 14.9], [-7.95, 3.75, 14.9], [-7.95, 1.87, 17.55], [-7.95, 5.62, 17.55], [0.0, 0.0, 17.55], [0.0, 5.62, 20.2], [0.0, 1.87, 20.2], [-7.95, 3.75, 20.2], [-7.95, 1.87, 22.85], [-7.95, 5.62, 22.85], [0.0, 0.0, 22.85], [-10.6, 5.57, 25.46], [-10.6, 1.9, 25.47], [-7.96, 3.73, 25.45], [-7.98, 1.92, 28.31], [-8.0, 5.52, 28.3], [-0.0, 7.47, 28.12], [-2.63, 1.84, 50.37], [-5.08, 1.86, 50.63], [-0.19, 1.82, 50.64], [-5.29, 7.46, 48.93], [-2.62, 7.48, 48.79], [-2.66, 3.7, 48.79], [-5.29, 3.72, 48.88], [-0.07, 1.9, 47.07], [-5.2, 1.78, 47.07], [-2.63, 1.84, 46.95], [-5.28, 7.46, 45.2], [-2.56, 3.65, 45.14], [-2.71, 0.03, 45.14], [-2.63, 5.59, 43.43], [-5.28, 1.76, 43.37], [-10.58, 1.91, 43.37], [-2.63, 1.84, 43.31], [-2.71, 7.39, 41.6], [-2.56, 3.78, 41.6], [-5.28, 7.46, 41.54], [-2.63, 5.59, 39.72], [-10.51, 1.9, 39.66], [-5.36, 1.77, 39.66], [-10.58, 7.46, 37.95], [-2.63, 3.79, 37.89], [-2.63, 7.39, 37.89], [-10.58, 3.71, 37.83], [-5.36, 1.9, 36.13], [-10.51, 1.77, 36.12], [-2.63, 5.59, 36.06], [-10.58, 7.46, 34.27], [-2.55, 7.41, 34.21], [-2.72, 3.77, 34.21], [-2.64, 1.84, 32.46], [-0.0, 1.79, 32.42], [-5.26, 1.89, 32.4], [-2.64, 5.6, 32.4], [-2.71, 3.7, 30.71], [-2.54, 7.48, 30.68], [-5.29, 3.72, 30.66], [-7.93, 5.59, 50.37], [-10.38, 5.61, 50.63], [-5.49, 5.57, 50.64], [-10.59, 3.72, 48.93], [-7.92, 3.74, 48.79], [-7.96, 7.44, 48.79], [-10.59, 7.46, 48.88], [-5.37, 5.65, 47.07], [-10.5, 5.53, 47.07], [-7.93, 5.59, 46.95], [-10.58, 3.71, 45.2], [-7.86, 7.4, 45.14], [-8.01, 3.78, 45.14], [-7.93, 1.84, 43.43], [-10.58, 5.51, 43.37], [-5.28, 5.66, 43.37], [-7.93, 5.59, 43.31], [-8.01, 3.65, 41.6], [-7.86, 0.03, 41.6], [-10.58, 3.71, 41.54], [-7.93, 1.84, 39.72], [-5.21, 5.65, 39.66], [-0.06, 5.52, 39.66], [-5.28, 3.71, 37.95], [-7.93, 0.04, 37.89], [-7.93, 3.64, 37.89], [-5.28, 7.46, 37.83], [-0.06, 5.65, 36.13], [-5.21, 5.52, 36.12], [-7.93, 1.84, 36.06], [-5.28, 3.71, 34.26], [-7.84, 3.66, 34.21], [-8.02, 0.02, 34.21], [-7.93, 5.59, 32.46], [-5.3, 5.54, 32.41], [-10.57, 5.65, 32.41], [-7.92, 1.84, 32.4], [-8.03, 7.45, 30.68], [-7.86, 3.73, 30.72], [-10.59, 7.47, 30.69]], "relaxed_positions_A": [[-2.65, 1.77, 6.96], [-2.65, 5.72, 6.97], [-5.31, 7.49, 7.12], [-5.3, 5.61, 9.65], [-5.3, 1.88, 9.64], [-2.66, 3.75, 9.54], [-2.65, 1.87, 12.25], [-2.65, 5.62, 12.25], [-5.3, 0.0, 12.25], [-5.3, 5.62, 14.9], [-5.3, 1.87, 14.9], [-2.65, 3.75, 14.9], [-2.65, 1.87, 17.55], [-2.65, 5.62, 17.55], [-5.3, 0.0, 17.55], [-5.3, 5.62, 20.2], [-5.3, 1.87, 20.2], [-2.65, 3.75, 20.2], [-2.65, 1.87, 22.85], [-2.65, 5.62, 22.85], [-5.3, 0.0, 22.85], [-5.3, 5.5, 25.41], [-5.3, 1.97, 25.42], [-2.67, 3.74, 25.51], [-2.59, 1.93, 28.28], [-2.58, 5.51, 28.3], [-5.29, 3.73, 28.1], [-7.95, 1.77, 6.96], [-7.95, 5.72, 6.97], [-0.01, 7.49, 7.12], [-10.6, 5.61, 9.65], [-0.0, 1.88, 9.64], [-7.96, 3.75, 9.54], [-7.95, 1.87, 12.25], [-7.95, 5.62, 12.25], [0.0, 0.0, 12.25], [0.0, 5.62, 14.9], [0.0, 1.87, 14.9], [-7.95, 3.75, 14.9], [-7.95, 1.87, 17.55], [-7.95, 5.62, 17.55], [0.0, 0.0, 17.55], [0.0, 5.62, 20.2], [0.0, 1.87, 20.2], [-7.95, 3.75, 20.2], [-7.95, 1.87, 22.85], [-7.95, 5.62, 22.85], [0.0, 0.0, 22.85], [-10.6, 5.57, 25.45], [-10.6, 1.91, 25.46], [-7.92, 3.74, 25.51], [-8.0, 1.93, 28.3], [-8.01, 5.51, 28.29], [0.01, 7.48, 28.1], [-2.64, 1.85, 50.35], [-5.08, 1.87, 50.61], [-0.2, 1.83, 50.62], [-5.29, 7.47, 48.91], [-2.62, 7.49, 48.77], [-2.66, 3.7, 48.77], [-5.29, 3.73, 48.86], [-0.08, 1.91, 47.05], [-5.2, 1.79, 47.05], [-2.64, 1.85, 46.93], [-5.29, 7.47, 45.18], [-2.57, 3.66, 45.12], [-2.71, 0.04, 45.12], [-2.64, 5.6, 43.41], [-5.29, 1.77, 43.35], [-10.59, 1.92, 43.35], [-2.64, 1.85, 43.29], [-2.72, 7.4, 41.58], [-2.56, 3.79, 41.58], [-5.29, 7.47, 41.52], [-2.64, 5.6, 39.7], [-10.51, 1.91, 39.64], [-5.36, 1.78, 39.64], [-10.59, 7.47, 37.93], [-2.64, 3.8, 37.87], [-2.64, 7.4, 37.87], [-10.59, 3.72, 37.81], [-5.36, 1.91, 36.1], [-10.51, 1.78, 36.1], [-2.64, 5.6, 36.04], [-10.59, 7.47, 34.25], [-2.55, 7.42, 34.2], [-2.72, 3.77, 34.2], [-2.64, 1.85, 32.44], [-0.0, 1.79, 32.39], [-5.27, 1.9, 32.38], [-2.65, 5.6, 32.38], [-2.7, 3.7, 30.71], [-2.56, 7.49, 30.66], [-5.29, 3.72, 30.61], [-7.94, 5.6, 50.35], [-10.38, 5.62, 50.61], [-5.5, 5.58, 50.62], [-10.59, 3.72, 48.91], [-7.92, 3.74, 48.77], [-7.96, 7.45, 48.77], [-10.59, 7.47, 48.86], [-5.38, 5.65, 47.05], [-10.5, 5.54, 47.05], [-7.94, 5.6, 46.93], [-10.59, 3.72, 45.18], [-7.87, 7.4, 45.12], [-8.01, 3.79, 45.12], [-7.94, 1.85, 43.41], [-10.59, 5.52, 43.35], [-5.29, 5.67, 43.35], [-7.94, 5.6, 43.29], [-8.02, 3.66, 41.58], [-7.86, 0.04, 41.58], [-10.59, 3.72, 41.52], [-7.94, 1.85, 39.7], [-5.21, 5.66, 39.64], [-0.06, 5.53, 39.64], [-5.29, 3.72, 37.93], [-7.94, 0.05, 37.87], [-7.94, 3.65, 37.87], [-5.29, 7.47, 37.81], [-0.06, 5.66, 36.1], [-5.21, 5.53, 36.1], [-7.94, 1.85, 36.04], [-5.29, 3.72, 34.24], [-7.85, 3.67, 34.2], [-8.02, 0.02, 34.2], [-7.93, 5.6, 32.44], [-5.3, 5.54, 32.38], [-10.57, 5.65, 32.39], [-7.93, 1.84, 32.38], [-8.02, 7.45, 30.66], [-7.88, 3.74, 30.71], [-10.59, 7.47, 30.65]], "largest_force_eV_per_A": 0.042}, "notes_on_the_results": {"warnings": ["The joined cell has rearranged, moving an atom of Pt in K₂Pt by 3.8 Å, and another search could end elsewhere."]}, "run_times": ["structure search with the learned potential PET-MAD and D3 (134 atoms): 240 s on 16 vCPUs (AMD EPYC).", "r²SCAN+rVV10 potentials and edges of a bulk crystal in our DFT code, 2 runs (3 to 20 atoms): 6 to 7 s each on 16 vCPUs (AMD EPYC).", "HSE06 band edges of a bulk crystal in our DFT code (3 atoms): 7 s on 16 vCPUs (AMD EPYC).", "HSE06 band edges of a bulk crystal in our DFT code (20 atoms): 10 s on 60 vCPUs (AMD EPYC).", "r²SCAN+rVV10 relaxation of a slab in our DFT code, 3 runs (54 to 134 atoms): 22 to 451 s each on 16 vCPUs (AMD EPYC, Intel Xeon).", "r²SCAN+rVV10 single point of a slab in our DFT code, 3 runs (54 to 134 atoms): 31 to 187 s each on 16 vCPUs (AMD EPYC, Intel Xeon)."]}